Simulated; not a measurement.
{"property": "nucleation of a metal on a surface: a small cluster, flat against heaped", "metal": "Bi", "atoms": 6, "substrate": "Ru(0001), with a full layer of H in fcc hollows", "series": ["Bi clusters on Ru(0001), with a full layer of H in fcc hollows, by the number of atoms", "Clusters of 6 atoms on Ru(0001), with a full layer of H in fcc hollows, by the metal", "Clusters of 6 Bi atoms, by the substrate"], "slab": "The slab was cut from the bulk crystal, with 4 atomic layers. The lowest 2 are held at the bulk's places. Its cell has 80 atoms.", "method": "Plane-wave PAW DFT, with a dipole correction, a 3×3 k-mesh and 0.15 eV of Gaussian smearing, from which the energies are extrapolated to none. r²SCAN+rVV10 (cutoff 510 eV) chose the structures. RPBE (510 eV) and PBEsol (510 eV) relaxed those again wherever they give a value, with no wider search. All are on r²SCAN+rVV10's lattice. In the DFT code each final energy had a search for lower electronic states with collinear spins, which doesn't try every magnetic order. There is no spin–orbit, zero-point or thermal term, and no vibrations were calculated. The free atom is in each method's lowest state, which needn't be the real atom's.", "search": "The learned potentials PET-MAD-S v1.6.0 and PET-OMat-S v1.0.0 (with D3) and a third one relaxed 530 random, grown and altered starts, and any that split or came within 4.3 Å of its periodic image was dropped. r²SCAN+rVV10 at 450 eV on a 2×2 k-mesh shifted off Γ began to relax 21 of their low structures, and went on with 11, of which 5 had the full settings. A potential also chose some of the relaxations' steps, but every structure here ends on DFT's own forces (at most 0.06 eV/Å, or 0.08 in the other relaxed methods).", "definitions": "A cluster is heaped if an atom sits on top of others, or stands over 1.2 Å above one and clearly further from the slab, so an upright one counts. Any other is called flat, and can be tilted, puckered or even three-dimensional. Either may be a saddle. One under which a bond of the slab has parted counts apart, as reacted. Reactions, alloying and defects weren't searched for. But for their difference, the energies are of the lower of flat and heaped, and a positive binding is a gain.", "known_errors": "This method missed our own marks against measurements. In r²SCAN+rVV10, dimers' binding on metals had a median error of 47% (0.09 eV; always guessing the measured median gives 34%), too strong in 6 of 14, with the right sign in 10 of 11 changes over 0.1 eV. Lone atoms' binding, nearly all on metals, had a median error of 26% (0.53 eV; always guessing the measured median gives 15%), too strong in 21 of 26, with the right sign in 48 of 62 changes over 0.1 eV. Whether the flat cluster of six is the lower gave the observed wetting in 50 of 59 pairs, and wrongly said 'wets' in 9 and 'does not wet' in 0, while guessing that metals alone are wetted gets 50. No nitride, silica or passivated face was among these. A search of twice the effort from another seed, on 25 random pairs of this sort, ended over 0.1 eV lower for 8 of 129 structures and as much higher for 1 (by at most 1.2 eV, or 11% of that one's binding against free atoms). It found 6 forms that the first hadn't, and missed 3. With a denser mesh (and a metal one layer thicker) or a wider sheet, the binding per atom of 12 clusters of four against free atoms moved by at most 0.09 eV (2%). Heaped less flat moved by at most 0.11 eV (10% of its mean size), but for one case whose new search missed the lowest heap, by 2.0 eV.", "doubts": ["Some of these results are doubtful; see the notes after them."], "changes_of_form": ["Of the flat structures that r²SCAN+rVV10 followed, 4 came too near its periodic image and 3 fell apart. So the one that is given may be barely stable, or a saddle."], "structures_in_r²SCAN+rVV10": {"surface_cell_ang": [[10.79, 0.0], [-5.39, 9.34]], "flat": {"shape": "planar", "raised_atoms": 0, "distances_between_neighbours_ang": [3.14, 3.14, 3.14, 3.36, 3.36, 3.36, 3.76, 3.76, 3.76], "each_atom's_nearest_in_the_slab_ang": ["H 2.35, H 2.62", "H 2.26, H 2.26, H 2.31", "H 2.35, H 2.62", "H 2.35, H 2.62", "H 2.26, H 2.26, H 2.31", "H 2.26, H 2.26, H 2.31"], "heights_over_the_clean_slab's_highest_atom_but_H_ang": [2.92, 2.51, 2.92, 2.92, 2.51, 2.51], "largest_move_of_a_slab_atom_but_H_ang": 0.09, "bader_charge_e": 1.57, "atoms'_Hirshfeld_moments_muB": [0.0, 0.0, 0.0, 0.0, 0.0, 0.0], "moment_of_the_cell_muB": 0.0, "work_function_eV": 3.78, "binding_within_the_cluster_lifted_off_and_frozen_eV": 6.15, "binding_of_that_frozen_cluster_to_the_slab_eV": 7.99, "distance_to_its_periodic_image_ang": 4.7, "atoms_from_its_middle_ang": ["Bi -1.72 0.56 0.21", "Bi -2.71 -3.04 -0.21", "Bi 0.37 -1.77 0.21", "Bi 1.35 1.21 0.21", "Bi -1.28 3.87 -0.21", "Bi 3.99 -0.82 -0.21"], "nearest_slab_atoms_ang": ["H -1.30 2.23 -1.77", "H 4.10 -2.49 -1.72", "H 0.10 4.83 -1.72", "H -1.29 -2.23 -1.76", "H -4.22 -2.32 -1.72", "H 2.58 0.00 -1.76", "H 5.54 0.07 -1.67", "H -2.73 -4.84 -1.67", "H -2.82 4.78 -1.67", "H 1.48 -2.42 -1.76", "H -2.84 -0.07 -1.76", "H 1.35 2.49 -1.76", "H 0.00 0.00 -1.81", "Ru 1.35 0.84 -2.65", "Ru 0.05 -1.58 -2.65", "Ru -1.40 0.75 -2.65", "Ru -2.72 -1.60 -2.71", "Ru 2.74 -1.55 -2.71", "Ru -0.03 3.15 -2.71", "Ru 4.05 0.78 -2.67", "Ru -2.70 3.12 -2.67", "Ru -1.35 -3.90 -2.67", "Ru -4.01 -3.90 -2.72", "Ru -1.37 5.42 -2.72", "Ru 5.38 -1.52 -2.72"]}, "heaped": {"shape": "three-dimensional", "raised_atoms": 1, "distances_between_neighbours_ang": [3.0, 3.17, 3.17, 3.18, 3.18, 3.29, 3.29, 3.29, 3.29, 3.5], "each_atom's_nearest_in_the_slab_ang": ["H 2.67, H 2.67, Ru 2.73, Ru 2.73, Ru 2.84", "H 2.40, H 2.41", "Ru 2.80, Ru 2.81, H 2.83, Ru 2.84, H 2.91, H 3.12", "H 2.40, H 2.40", "Ru 4.74", "Ru 2.80, Ru 2.80, H 2.83, Ru 2.84, H 2.91, H 3.11"], "heights_over_the_clean_slab's_highest_atom_but_H_ang": [2.4, 2.75, 2.55, 2.75, 4.81, 2.55], "largest_move_of_a_slab_atom_but_H_ang": 0.48, "bader_charge_e": 1.28, "atoms'_Hirshfeld_moments_muB": [0.0, 0.0, 0.0, 0.0, 0.0, 0.0], "moment_of_the_cell_muB": 0.0, "work_function_eV": 3.98, "binding_within_the_cluster_lifted_off_and_frozen_eV": 9.07, "binding_of_that_frozen_cluster_to_the_slab_eV": 5.5, "distance_to_its_periodic_image_ang": 5.1, "atoms_from_its_middle_ang": ["Bi 0.00 3.64 -0.57", "Bi 1.50 -2.42 -0.22", "Bi -1.75 0.86 -0.41", "Bi -1.50 -2.41 -0.22", "Bi 0.00 -0.54 1.84", "Bi 1.75 0.86 -0.42"], "nearest_slab_atoms_ang": ["H 1.38 -4.06 -1.97", "H -2.92 -1.57 -1.97", "H -1.38 -4.06 -1.97", "H 2.92 -1.57 -1.97", "H -1.39 5.48 -1.93", "H 1.39 5.48 -1.93", "Ru -1.37 3.91 -2.91", "Ru 1.37 3.91 -2.91", "Ru 0.00 1.56 -2.49", "Ru 2.76 1.56 -2.93", "Ru -2.76 1.56 -2.93", "H 4.13 0.77 -1.94", "H -4.13 0.77 -1.95", "Ru 1.42 -0.83 -2.67", "Ru -1.42 -0.83 -2.67", "H 2.74 3.14 -1.92", "H -2.75 3.14 -1.92", "Ru 2.72 -3.14 -2.99", "Ru -2.72 -3.14 -2.99", "Ru 0.00 -3.16 -2.87", "H 0.00 2.96 -3.76", "H 1.25 0.74 -3.70", "H -1.25 0.74 -3.70"]}, "reacted": {"shape": "three-dimensional", "distances_between_neighbours_ang": [3.01, 3.17, 3.17, 3.17, 3.17, 3.28, 3.28, 3.32, 3.32, 3.7], "each_atom's_nearest_in_the_slab_ang": ["H 2.63, H 2.76, Ru 2.78, Ru 2.82, H 2.85, Ru 2.96", "H 2.41, H 2.42", "H 2.70, H 2.70, Ru 2.74, Ru 2.74, Ru 2.81", "H 2.63, H 2.76, Ru 2.78, Ru 2.82, H 2.85, Ru 2.96", "H 3.64", "H 2.41, H 2.42"], "heights_over_the_clean_slab's_highest_atom_but_H_ang": [2.58, 2.75, 2.43, 2.58, 4.76, 2.75], "slab_bonds_parted": {"H–Ru": 1}, "largest_move_of_a_slab_atom_but_H_ang": 0.54, "bader_charge_e": 1.32, "atoms'_Hirshfeld_moments_muB": [0.0, 0.0, 0.0, 0.0, 0.0, 0.0], "moment_of_the_cell_muB": 0.0, "work_function_eV": 3.95, "distance_to_its_periodic_image_ang": 5.1, "atoms_from_its_middle_ang": ["Bi 1.68 1.16 -0.39", "Bi -2.85 -0.09 -0.23", "Bi 3.11 -1.79 -0.54", "Bi -0.16 -2.04 -0.39", "Bi -0.43 0.25 1.78", "Bi -1.35 2.51 -0.23"], "nearest_slab_atoms_ang": ["H -2.88 -1.73 -1.99", "H 0.05 3.36 -1.99", "H -2.85 3.23 -1.99", "H -4.22 0.85 -1.99", "H -0.26 0.15 -1.85", "H 4.02 -3.92 -1.94", "H 5.40 -1.52 -1.94", "Ru 2.66 -3.12 -2.90", "Ru 4.03 -0.75 -2.90", "H -1.43 -3.93 -1.96", "H 2.69 3.21 -1.96", "Ru -0.06 -3.16 -2.94", "Ru 2.71 1.63 -2.94", "Ru 1.31 -0.75 -2.43", "H 1.32 -3.93 -1.92", "H 4.07 0.83 -1.92", "Ru -0.08 1.68 -2.71", "Ru -1.49 -0.77 -2.71", "Ru -4.11 -0.76 -3.00", "Ru -1.40 3.94 -3.00", "Ru -2.74 1.58 -2.94", "H 2.52 -1.46 -3.75", "H 1.23 0.74 -3.70", "H -0.03 -1.44 -3.70"]}}, "lone_adatom": {"binding_against_the_free_atom_eV": {"r²SCAN+rVV10": 2.97, "RPBE": 2.27, "PBEsol": 3.38}, "in_r²SCAN+rVV10": {"each_atom's_nearest_in_the_slab_ang": ["Ru 2.71, Ru 2.71, Ru 2.71, H 2.97, H 2.97, H 2.97"], "heights_over_the_clean_slab's_highest_atom_but_H_ang": [2.29], "largest_move_of_a_slab_atom_but_H_ang": 0.09, "bader_charge_e": 0.43, "atoms'_Hirshfeld_moments_muB": [0.0], "moment_of_the_cell_muB": 0.0, "work_function_eV": 4.58}}, "free_atom's_unpaired_electrons": {"r²SCAN+rVV10": 3.0, "RPBE": 3.0, "PBEsol": 3.0}, "clean_slab_in_r²SCAN+rVV10": {"work_function_eV": 5.06}, "other_runs": "Those of the lone adatom, the clean slab and the other references are in this pair's record of two atoms, and each smaller cluster's in its own.", "notes_on_the_results": {"doubts": ["The lone adatom has pushed an H beneath the metal's top layer. So a binding against lone adatoms counts that gain for every one of them, and doesn't say how atoms bind when they meet on the intact surface.", "With 6 Bi, a flat structure that was about 1.1 eV lower on the rough settings didn't keep that form as it was relaxed further. So the flat one that is left lies high, and the energies that would rest on it are left out.", "With 5 and 6 Bi a learned potential gave a lower structure that came too near its periodic image, such as an endless chain, so a larger cell may hold a lower and longer shape.", "With 6 Bi a reacted structure lies lower in r²SCAN+rVV10, so the intact ones that the energies use are only metastable."]}, "run_times": ["relaxations with a learned potential, and not DFT, 5 runs (86 atoms): 1 to 31 s each on one shared H100.", "search for a cluster's structures on the learned potential PET-MAD-S v1.6.0 (86 atoms): 491 s on 8 vCPUs (AMD EPYC).", "search for a cluster's structures on the learned potential PET-OMat-S v1.0.0 (86 atoms): 434 s on 8 vCPUs (AMD EPYC).", "r²SCAN+rVV10 points of a first look at a cluster, in the DFT code, 7 runs (86 atoms): 11 to 17 s each on one H100.", "r²SCAN+rVV10 points of a first look at a cluster (first steps chosen on PET-MAD-S v1.6.0, corrected to them), in the DFT code, 6 runs (86 atoms): 19 to 23 s each on one H100.", "r²SCAN+rVV10 points of a first look at a cluster (first steps chosen on PET-OMat-S v1.0.0, corrected to them), in the DFT code, 8 runs (86 atoms): 16 to 29 s each on one H100.", "r²SCAN+rVV10 points that relax a cluster (first steps chosen on PET-MAD-S v1.6.0, corrected to them), in the DFT code, 4 runs (86 atoms): 23 to 52 s each on one H100.", "r²SCAN+rVV10 points that relax a cluster (first steps chosen on PET-OMat-S v1.0.0, corrected to them), in the DFT code, 2 runs (86 atoms): 43 to 49 s each on one H100.", "r²SCAN+rVV10 points that relax a cluster, with the search for lower states (first steps chosen on PET-MAD-S v1.6.0, corrected to them), in the DFT code, 3 runs (86 atoms): 50 to 72 s each on one H100.", "r²SCAN+rVV10 points that relax a cluster, with the search for lower states (first steps chosen on PET-OMat-S v1.0.0, corrected to them), in the DFT code (86 atoms): 46 s on one H100.", "r²SCAN+rVV10 points that relax a cluster, with the search for lower states, in the DFT code (86 atoms): 66 s on one H100.", "RPBE points that relax a cluster, with the search for lower states (first steps chosen on PET-OMat-S v1.0.0, corrected to them), in the DFT code (86 atoms): 29 s on one H100.", "PBEsol points that relax a cluster, with the search for lower states (first steps chosen on PET-OMat-S v1.0.0, corrected to them), in the DFT code (86 atoms): 28 s on one H100.", "r²SCAN+rVV10 single points of a cluster lifted off its slab, with the search for lower states, in the DFT code, 2 runs (6 atoms): 15 to 22 s each on one H100.", "RPBE points that relax a cluster, with the search for lower states (first steps chosen on PET-MAD-S v1.6.0, corrected to them), in the DFT code (86 atoms): 42 s on one H100.", "PBEsol points that relax a cluster, with the search for lower states (first steps chosen on PET-MAD-S v1.6.0, corrected to them), in the DFT code (86 atoms): 36 s on one H100."]}